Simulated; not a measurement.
{"material": "P4₂/mnm CoGa₃(100) on Pbcn MgTe₂O₅(110)", "family": "metals on semiconductors and insulators", "design": {"substrate": "MgTe2O5", "film": "CoGa3", "fit": 1}, "method": "One abrupt interface between two stoichiometric slabs in vacuum, at 0 K, with the film strained to the substrate. Indices are on the axes of each space group's standard setting. Each crystal was relaxed beforehand in r²SCAN+rVV10 in VASP. The learned potential PET-MAD ranked its faces and endings, and with D3 chose the arrangement, and but for magnetic metals and some other magnets set the film's thinning and inner displacements and each slab's far face, which DFT holds as they are. r²SCAN+rVV10 in our DFT code (PAW, 480 eV, dipole correction) relaxed up to 6 Å on each side of the interface, and the same atoms of each slab alone, for up to three pairs of endings. The values are those of the pair with the highest work of separation less the cost of its two cuts, which is the potential's less what the bare slabs gain in DFT. Band edges are those of the unstrained bulk crystals in HSE06, plus any spin–orbit shift from r²SCAN in VASP, lined up by the atoms' potentials in each slab's middle, and followed to the interface along any field there.", "check_against_measurements": {"summary": "The barriers were compared with published measurements on 249 pairs, whatever face was measured and with a pair's two barriers related by its measured gap, and were 0.45 eV off for electrons and 0.53 for holes (root mean square), with the largest misses on wide gaps. Their differences between two substrates under one metal beat predicting none, though for electrons only narrowly without the gaps of over 5 eV, but those between two metals on one substrate didn't: they were 0.44 eV off against 0.38, though 70% of those measured at 0.2 eV or more had the right sign. The works were compared with those of 62 pairs, mostly from liquid drops on ceramics or glass and then raised by 28% (the median by which the solid metals' calculated surface energies exceed their liquids' measured surface tensions), and were 0.76 J/m² too high on average, most of all on nitrides, SiC and diamond, and their differences were worse than predicting none (1.04 against 0.54 J/m²). The dipole is unchecked. Where two metals' barriers were calculated to differ by 0.65 eV or more, the measured difference was typically a third of that, so a ranking of metals is the calculation's, and may not hold in real contacts. The 25 electron barriers that were calculated at 0.6 eV or less, with 1.5 eV or more for holes, were 0.5 eV too low on average. About a fifth of the library was added after this comparison: most of its magnets, ordered alloys and semimetals, every crystal of over 24 atoms, and those with Pr, Nd or a noble gas. Eleven electron barriers with those metals, seven of them Cr's, were then 0.77 eV off, or 0.43 without Cr on BN, which was 2.2 eV too low. Three more were stopped unfinished.", "properties": {"electron barrier": {"bar": "missed, with an error in a change of substrate of 0.63 eV, against a bar of 0.40 and 1.31 for predicting no change", "least_change_taken_as_resolved": "0.65 eV"}, "hole barrier": {"bar": "missed, with an error in a change of substrate of 0.80 eV, against a bar of 0.40 and 1.71 for predicting no change", "least_change_taken_as_resolved": "0.8 eV"}}, "failed": {"a barrier's change between two metals on one substrate": "an error of 0.44 eV, against a bar of 0.40 and 0.38 for predicting no change", "work of separation": "an error in a change of 1.04 J/m², against a bar of 0.45 and 0.54 for predicting no change"}}, "known_limit": "Against measurements of liquid metals on crystals with a gap, this method's works of separation did worse than predicting no change. They are those of ideal, clean faces, and can be many times the measured ones, above all on diamond, SiC and nitrides.", "warnings": ["Only those faces of MgTe₂O₅ that have small cells were tried, so it may have one of lower energy.", "Nothing tests how far the two crystals would react in time, or whether this interface could be grown. Other faces, endings or oxygen contents can give very different values."], "caution": "Some of these results are doubtful; see the notes after them.", "substrate": {"formula": "MgTe2O5", "space_group": "Pbcn", "lattice_lengths_A": [7.217, 10.587, 5.939], "face": "(110)", "cells_in_the_ending": 1, "outer_planes_before_relaxing": "Mg₂O₂, O₂ at 0.4 Å, Te₂O₂ at 1.2 Å, O₄ at 2.4 Å (the cut goes through a plane of Mg₂O₄, and leaves it partly filled, with Mg₂O₂)", "on_the_relaxed_bare_face": "each element's outermost atom lies at a depth of 0.0 Å for O, 0.6 Å for Mg and 0.8 Å for Te", "hse06_gap_eV": 3.27, "r2scan_rvv10_gap_without_spin_orbit_coupling_eV": 2.68, "spin_orbit_coupling_included": true, "bare_ionisation_energy_eV": 6.46, "bare_electron_affinity_eV": 3.19}, "film": {"formula": "CoGa3", "space_group": "P4_2/mnm", "lattice_lengths_A": [6.161, 6.161, 6.355], "face": "(100)", "cells_in_the_ending": 1, "outer_planes_before_relaxing": "Ga₂, CoGa₂ at 0.9 Å, CoGa₂ at 2.1 Å", "on_the_relaxed_bare_face": "each element's outermost atom lies at a depth of 0.0 Å for Ga and 1.4 Å for Co", "note": "The lattice lengths are the unstrained crystal's, and the bare levels the strained film's.", "bare_work_function_eV": 4.35}, "fit": "2 cells of CoGa₃(100) on 1 of MgTe₂O₅(110), with [010] along [001], in 76.1 Å² and 192 atoms; the film is strained by +0.8% and −3.6% in the plane and +1.3% along its normal", "values": {"electron_barrier_eV": 1.47, "hole_barrier_eV": 1.8, "work_of_separation_J_per_m2": 1.0, "shortest_distance_across_A": 1.88, "interface_dipole_eV": -0.31}, "standard_errors": {}, "definitions": {"electron_barrier_eV": "The substrate's conduction edge less the Fermi level.", "hole_barrier_eV": "The Fermi level less the substrate's valence edge.", "work_of_separation_J_per_m2": "The energy to part the interface into two relaxed slabs, with the film still strained.", "shortest_distance_across_A": "The shortest distance between an atom of the substrate and one of the film.", "interface_dipole_eV": "How far joining raises the film's levels against the substrate's, from where a common vacuum level puts them."}, "search": ["the learned potential PET-MAD, with D3's dispersion, relaxed 30 placings of 3 pairs of endings, and has a work of separation of 1.09 J/m² for this one", "MgTe₂O₅ ends, before relaxing and in one cell of its face, in Mg₂O₂, O₂ at 0.4 Å, Te₂O₂ at 1.2 Å, O₄ at 2.4 Å (the cut goes through a plane of Mg₂O₄, and leaves it partly filled, with Mg₂O₂)", "CoGa₃ ends, before relaxing and in one cell of its face, in Ga₂, CoGa₂ at 0.9 Å, CoGa₂ at 2.1 Å"], "other_endings": ["in the same DFT with CoGa₃ ending in Ga, CoGa₂ at 0.9 Å, CoGa₂ at 2.1 Å (the cut goes through a plane of Ga₂, and leaves it partly filled, with Ga), which ranks 0.25 J/m² behind: electron barrier 1.32 eV, hole barrier 1.95 eV, dipole −0.08 eV and work of separation 0.72 J/m², with a bare work function of 4.43 eV for CoGa₃ and Ga–O nearest across (its joined cell's furthest atom, of O, moved 1.58 Å; less sure, for a rearranged joined cell, a rearranged bare slab and the start of a reaction or of mixing)", "in the same DFT with CoGa₃ ending in CoGa₂, CoGa₂ at 1.2 Å, Ga₂ at 2.1 Å, which ranks 0.28 J/m² behind: electron barrier 1.35 eV, hole barrier 1.93 eV, dipole −0.31 eV and work of separation 0.78 J/m², with a bare work function of 4.23 eV for CoGa₃ and Co–O nearest across (its joined cell's furthest atom, of O, moved 0.66 Å)"], "bonding": "shortest distance across 1.88 Å (Ga–O, the film's atom first); contacts within 1.17 times their covalent radii and 0.7 Å of both atoms' shortest: Ga–O 6.6 per nm² at 1.88–2.08 Å, Co–O 1.3 per nm² at 2.04 Å, Co–Te 1.3 per nm² at 2.61 Å, Ga–Te 1.3 per nm² at 2.81 Å, Ga–Mg 1.3 per nm² at 2.94 Å", "structure": {"cell_A": [[5.939, 0.0, 0.0], [0.0, 12.813, 0.0], [0.0, 0.0, 50.4]], "symbols": "O O Mg Mg O O Te Te O O O O O O Te Te Te Te O O O O O O Te Te O O Mg Mg O O O O Mg Mg O O Te Te O O O O O O Te Te Te Te O O O O O O Te Te O O Mg Mg O O O O Mg Mg O O Te Te O O O O O O Te Te Te Te O O O O O O Te Te O O Mg Mg O O O O Mg Mg O O Te Te O O O O O O Te Te Te Te O O O O O O Te Te O O Mg Mg O O Ga Ga Co Co Ga Ga Ga Ga Ga Ga Co Co Ga Ga Ga Ga Ga Ga Co Co Ga Ga Ga Ga Ga Ga Co Co Ga Ga Ga Ga Ga Ga Co Co Ga Ga Ga Ga Ga Ga Co Co Ga Ga Ga Ga Ga Ga Co Co Ga Ga Ga Ga Ga Ga Co Co Ga Ga Ga Ga", "substrate_atoms": 128, "positions_from_the_learned_potential_A": [[4.53, 12.15, 6.9], [4.38, 5.75, 6.9], [4.42, 3.89, 7.5], [4.49, 10.3, 7.5], [3.87, 8.57, 6.93], [5.03, 2.16, 6.93], [5.6, 0.61, 7.74], [3.31, 7.01, 7.74], [2.67, 3.51, 8.3], [0.3, 9.92, 8.3], [5.15, 4.28, 9.32], [3.75, 10.68, 9.32], [4.3, 7.09, 9.44], [4.62, 0.67, 9.44], [0.03, 5.9, 9.79], [2.93, 12.3, 9.78], [0.07, 9.75, 10.12], [2.9, 3.34, 10.12], [1.45, 8.35, 10.34], [1.52, 1.95, 10.34], [1.12, 11.24, 10.62], [1.85, 4.83, 10.62], [3.29, 12.26, 11.62], [5.62, 5.85, 11.62], [0.04, 2.2, 11.66], [2.93, 8.61, 11.66], [2.66, 6.96, 12.48], [0.31, 0.55, 12.48], [1.48, 11.7, 12.6], [1.48, 5.3, 12.6], [1.09, 3.22, 12.86], [1.88, 9.63, 12.86], [4.85, 8.35, 13.02], [4.06, 1.95, 13.02], [4.45, 12.69, 13.28], [4.45, 6.28, 13.28], [3.26, 4.61, 13.43], [5.64, 11.01, 13.43], [5.9, 9.35, 14.2], [3.0, 2.94, 14.2], [2.67, 12.17, 14.22], [0.3, 5.76, 14.22], [4.85, 0.4, 15.3], [4.06, 6.8, 15.3], [4.45, 3.22, 15.55], [4.45, 9.63, 15.55], [5.9, 1.86, 15.79], [3.0, 8.27, 15.79], [0.03, 5.65, 16.05], [2.94, 12.06, 16.05], [1.48, 4.29, 16.29], [1.48, 10.7, 16.29], [1.09, 7.12, 16.54], [1.88, 0.71, 16.54], [3.26, 8.16, 17.62], [5.64, 1.75, 17.62], [0.03, 10.98, 17.64], [2.94, 4.57, 17.64], [2.67, 2.91, 18.41], [0.3, 9.31, 18.41], [1.48, 7.64, 18.56], [1.48, 1.23, 18.56], [1.09, 11.97, 18.82], [1.88, 5.57, 18.82], [4.85, 4.29, 18.98], [4.06, 10.7, 18.98], [4.45, 8.62, 19.24], [4.45, 2.22, 19.24], [3.26, 0.54, 19.4], [5.64, 6.95, 19.4], [5.9, 5.28, 20.17], [3.0, 11.69, 20.17], [2.67, 8.1, 20.18], [0.3, 1.7, 20.18], [4.85, 9.14, 21.26], [4.06, 2.74, 21.26], [4.45, 11.97, 21.52], [4.45, 5.56, 21.52], [5.9, 10.61, 21.75], [3.0, 4.2, 21.75], [0.03, 1.59, 22.01], [2.94, 7.99, 22.01], [1.48, 0.23, 22.25], [1.48, 6.64, 22.25], [1.09, 3.05, 22.51], [1.88, 9.46, 22.51], [3.26, 4.09, 23.58], [5.64, 10.5, 23.58], [0.03, 6.91, 23.6], [2.94, 0.51, 23.6], [2.67, 11.65, 24.37], [0.3, 5.25, 24.37], [1.48, 3.57, 24.53], [1.48, 9.98, 24.53], [1.09, 7.91, 24.78], [1.88, 1.5, 24.78], [4.85, 0.22, 24.95], [4.06, 6.63, 24.95], [4.45, 4.57, 25.16], [4.46, 10.96, 25.19], [3.25, 9.31, 25.42], [5.65, 2.9, 25.39], [5.93, 1.21, 26.13], [2.99, 7.62, 26.15], [2.66, 4.06, 26.13], [0.23, 10.37, 26.13], [4.75, 5.03, 27.37], [4.08, 11.52, 27.25], [4.49, 7.92, 27.53], [4.44, 1.51, 27.49], [0.09, 6.76, 27.71], [2.98, 0.16, 27.6], [5.94, 10.16, 27.97], [3.16, 4.01, 27.92], [1.13, 8.54, 28.03], [1.26, 2.36, 28.33], [1.2, 11.58, 28.41], [2.14, 5.46, 28.54], [3.03, 0.3, 29.53], [5.91, 6.52, 29.63], [5.88, 2.88, 29.57], [2.28, 9.25, 31.13], [3.06, 7.03, 31.06], [5.69, 1.16, 30.45], [1.19, 12.6, 30.1], [1.72, 5.7, 30.43], [1.18, 3.69, 30.83], [1.08, 11.09, 31.31], [2.64, 5.68, 43.5], [2.64, 2.46, 43.5], [1.02, 7.28, 43.42], [3.77, 4.07, 42.27], [5.48, 2.55, 42.8], [5.49, 5.6, 42.79], [1.65, 4.07, 41.38], [1.61, 7.28, 41.3], [3.84, 5.66, 40.44], [3.84, 2.48, 40.44], [5.58, 4.07, 40.36], [2.64, 7.28, 39.22], [0.8, 2.42, 39.21], [0.8, 5.73, 39.21], [4.69, 7.28, 38.25], [4.69, 4.07, 38.25], [2.63, 5.75, 37.27], [2.65, 2.43, 37.31], [0.81, 7.27, 37.27], [3.81, 4.11, 36.13], [5.53, 2.47, 36.06], [5.64, 5.61, 36.07], [1.79, 3.95, 35.13], [1.69, 7.39, 35.13], [3.73, 5.65, 34.18], [4.03, 2.45, 33.75], [5.66, 4.02, 34.2], [2.46, 7.3, 32.98], [1.16, 2.66, 32.69], [0.67, 5.82, 33.14], [4.9, 6.89, 31.25], [4.63, 4.37, 32.02], [2.64, 12.09, 43.5], [2.64, 8.87, 43.5], [1.02, 0.87, 43.42], [3.77, 10.48, 42.27], [5.48, 8.96, 42.8], [5.49, 12.0, 42.79], [1.65, 10.48, 41.38], [1.61, 0.87, 41.3], [3.84, 12.07, 40.44], [3.84, 8.89, 40.44], [5.58, 10.48, 40.36], [2.64, 0.87, 39.22], [0.8, 8.82, 39.21], [0.8, 12.13, 39.21], [4.69, 0.87, 38.25], [4.69, 10.48, 38.25], [2.62, 12.13, 37.28], [2.63, 8.82, 37.32], [0.81, 0.86, 37.26], [3.76, 10.46, 36.12], [5.54, 8.9, 36.11], [5.6, 12.0, 36.09], [1.7, 10.38, 35.16], [1.78, 0.97, 35.16], [3.82, 12.04, 34.12], [3.75, 8.93, 34.07], [5.57, 10.44, 34.19], [2.59, 0.88, 33.06], [0.24, 8.53, 32.85], [1.08, 11.96, 33.04], [3.97, 0.43, 31.23], [4.86, 10.8, 31.82]], "relaxed_positions_A": [[4.53, 12.15, 6.9], [4.38, 5.75, 6.9], [4.42, 3.89, 7.5], [4.49, 10.3, 7.5], [3.87, 8.57, 6.93], [5.03, 2.16, 6.93], [5.6, 0.61, 7.74], [3.31, 7.01, 7.74], [2.67, 3.51, 8.3], [0.3, 9.92, 8.3], [5.15, 4.28, 9.32], [3.75, 10.68, 9.32], [4.3, 7.09, 9.44], [4.62, 0.67, 9.44], [0.03, 5.9, 9.79], [2.93, 12.3, 9.78], [0.07, 9.75, 10.12], [2.9, 3.34, 10.12], [1.45, 8.35, 10.34], [1.52, 1.95, 10.34], [1.12, 11.24, 10.62], [1.85, 4.83, 10.62], [3.29, 12.26, 11.62], [5.62, 5.85, 11.62], [0.04, 2.2, 11.66], [2.93, 8.61, 11.66], [2.66, 6.96, 12.48], [0.31, 0.55, 12.48], [1.48, 11.7, 12.6], [1.48, 5.3, 12.6], [1.09, 3.22, 12.86], [1.88, 9.63, 12.86], [4.85, 8.35, 13.02], [4.06, 1.95, 13.02], [4.45, 12.69, 13.28], [4.45, 6.28, 13.28], [3.26, 4.61, 13.43], [5.64, 11.01, 13.43], [5.9, 9.35, 14.2], [3.0, 2.94, 14.2], [2.67, 12.17, 14.22], [0.3, 5.76, 14.22], [4.85, 0.4, 15.3], [4.06, 6.8, 15.3], [4.45, 3.22, 15.55], [4.45, 9.63, 15.55], [5.9, 1.86, 15.79], [3.0, 8.27, 15.79], [0.03, 5.65, 16.05], [2.94, 12.06, 16.05], [1.48, 4.29, 16.29], [1.48, 10.7, 16.29], [1.09, 7.12, 16.54], [1.88, 0.71, 16.54], [3.26, 8.16, 17.62], [5.64, 1.75, 17.62], [0.03, 10.98, 17.64], [2.94, 4.57, 17.64], [2.67, 2.91, 18.41], [0.3, 9.31, 18.41], [1.48, 7.64, 18.56], [1.48, 1.23, 18.56], [1.09, 11.97, 18.82], [1.88, 5.57, 18.82], [4.85, 4.29, 18.98], [4.06, 10.7, 18.98], [4.45, 8.62, 19.24], [4.45, 2.22, 19.24], [3.26, 0.54, 19.4], [5.64, 6.95, 19.4], [5.9, 5.28, 20.17], [3.0, 11.69, 20.17], [2.67, 8.1, 20.18], [0.3, 1.7, 20.18], [4.85, 9.14, 21.26], [4.06, 2.74, 21.26], [4.45, 11.97, 21.52], [4.45, 5.56, 21.52], [5.9, 10.61, 21.75], [3.0, 4.2, 21.75], [0.03, 1.59, 22.01], [2.94, 7.99, 22.01], [1.48, 0.23, 22.25], [1.48, 6.64, 22.25], [1.09, 3.05, 22.51], [1.88, 9.46, 22.51], [3.26, 4.09, 23.58], [5.64, 10.5, 23.58], [0.03, 6.91, 23.6], [2.94, 0.51, 23.6], [2.67, 11.65, 24.37], [0.3, 5.25, 24.37], [1.48, 3.57, 24.53], [1.48, 9.98, 24.53], [1.09, 7.91, 24.78], [1.88, 1.5, 24.78], [4.85, 0.22, 24.95], [4.06, 6.63, 24.95], [4.45, 4.58, 25.18], [4.46, 10.97, 25.23], [3.26, 9.29, 25.41], [5.63, 2.9, 25.36], [5.87, 1.23, 26.15], [3.01, 7.62, 26.16], [2.66, 4.07, 26.12], [0.26, 10.41, 26.16], [4.73, 5.07, 27.34], [4.06, 11.53, 27.26], [4.49, 7.91, 27.5], [4.36, 1.53, 27.42], [0.06, 6.71, 27.7], [2.93, 0.13, 27.62], [5.97, 10.15, 27.99], [3.11, 4.0, 27.92], [1.13, 8.54, 28.01], [1.26, 2.52, 28.22], [1.23, 11.54, 28.49], [2.14, 5.48, 28.52], [3.02, 0.35, 29.51], [5.88, 6.47, 29.58], [5.91, 2.94, 29.55], [2.39, 9.22, 31.15], [3.04, 7.01, 31.06], [5.75, 1.19, 30.33], [1.24, 12.58, 30.21], [1.7, 5.71, 30.41], [1.24, 3.7, 30.77], [1.3, 11.02, 31.38], [2.68, 5.7, 43.54], [2.68, 2.48, 43.54], [1.06, 7.3, 43.46], [3.8, 4.09, 42.31], [5.52, 2.57, 42.83], [5.52, 5.62, 42.83], [1.68, 4.1, 41.42], [1.64, 7.3, 41.34], [3.88, 5.69, 40.48], [3.88, 2.5, 40.48], [5.62, 4.09, 40.39], [2.68, 7.3, 39.25], [0.84, 2.44, 39.24], [0.84, 5.75, 39.25], [4.73, 7.3, 38.28], [4.73, 4.1, 38.29], [2.67, 5.78, 37.27], [2.68, 2.47, 37.33], [0.85, 7.29, 37.31], [3.86, 4.14, 36.16], [5.58, 2.5, 36.09], [5.72, 5.6, 36.08], [1.87, 3.98, 35.09], [1.63, 7.44, 35.12], [3.79, 5.7, 34.2], [4.12, 2.39, 33.73], [5.7, 3.97, 34.2], [2.48, 7.37, 32.99], [1.19, 2.6, 32.72], [0.72, 5.81, 33.17], [4.9, 6.89, 31.27], [4.69, 4.35, 32.0], [2.68, 12.11, 43.54], [2.68, 8.89, 43.54], [1.06, 0.89, 43.46], [3.8, 10.5, 42.31], [5.52, 8.98, 42.83], [5.52, 12.02, 42.83], [1.68, 10.5, 41.42], [1.64, 0.89, 41.34], [3.88, 12.09, 40.48], [3.88, 8.91, 40.48], [5.62, 10.5, 40.39], [2.68, 0.89, 39.25], [0.84, 8.85, 39.24], [0.84, 12.16, 39.25], [4.73, 0.89, 38.28], [4.73, 10.5, 38.29], [2.67, 12.17, 37.28], [2.68, 8.82, 37.34], [0.85, 0.89, 37.28], [3.81, 10.48, 36.17], [5.6, 8.95, 36.17], [5.67, 12.0, 36.13], [1.75, 10.35, 35.19], [1.81, 1.01, 35.16], [3.86, 12.03, 34.16], [3.83, 8.9, 34.13], [5.62, 10.45, 34.22], [2.64, 0.85, 33.07], [0.2, 8.52, 32.77], [1.17, 11.92, 33.11], [4.03, 0.4, 31.21], [4.92, 10.82, 31.86]], "largest_force_eV_per_A": 0.062}, "notes_on_the_results": {"warnings": ["MgTe₂O₅'s bare levels, and so the dipole, are those of its partly filled plane, and may be far from a real surface's. So may the line-up, where the crystals hardly bond.", "The joined cell has rearranged, moving an atom of Te in MgTe₂O₅ by 1.7 Å, and another search could end elsewhere.", "The crystals have begun to react or mix, and the values include that. These atoms have lost at least half of their shortest bonds to their own crystal, and are bonded to the other: 1 Ga of CoGa₃ (from Co to O).", "Alone, the slab of CoGa₃ has rearranged, moving an atom of Ga by 2.0 Å. Its bare levels are that slab's, and the work is measured against it."]}, "run_times": ["structure search with the learned potential PET-MAD and D3 (192 atoms): 950 s on 16 vCPUs (AMD EPYC).", "r²SCAN+rVV10 potentials and edges of a bulk crystal in our DFT code (32 atoms): 8 s on 16 vCPUs (AMD EPYC).", "HSE06 band edges of a bulk crystal in our DFT code (32 atoms): 12 s on 60 vCPUs (AMD EPYC).", "r²SCAN+rVV10 relaxation of a slab in our DFT code, 7 runs (64 to 192 atoms): 118 to 2,214 s each on 16 vCPUs (AMD EPYC, Intel Xeon).", "r²SCAN+rVV10 single point of a slab in our DFT code, 3 runs (192 atoms): 315 to 524 s each on 60 vCPUs (AMD EPYC, Intel Xeon).", "r²SCAN+rVV10 single point of a slab in our DFT code, 4 runs (64 to 128 atoms): 134 to 284 s each on 16 vCPUs (AMD EPYC, Intel Xeon)."]}